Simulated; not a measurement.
{"formula": "Pd7AlGe2", "space_group": "I4/mmm", "property": "plasma frequency and Fermi velocity", "method": {"name": "r²SCAN", "program": "The DFT code and BoltzTraP2 26.3.1", "known_error": "In our tests on 28 metals, its plasma frequencies missed the measured ones by 13% in the median and were mostly too high, most of all in the magnets Fe and FeSn, at 1.7 and 2.6 times the measured."}, "notes": ["BoltzTraP2 interpolated the bands from 335 irreducible k-points. The sums over the Fermi surface are at 300 K, without spin–orbit coupling. The plasma frequency is Drude's, unscreened. All electrons are taken to have one mean free path λ, which isn't calculated. Correlations that make electrons heavier are left out."], "structure": {"cell": {"a": 4.002, "c": 19.489}, "sites": [["Pd", "2a", 0, 0, 0], ["Pd", "4d", 0, 0.5, 0.25], ["Pd", "8g", 0, 0.5, 0.096], ["Al", "2b", 0, 0, 0.5], ["Ge", "4e", 0, 0, 0.1713]], "relaxed_in": "r²SCAN", "starting_structure": "a guess, made by putting other elements into a known structure and scaling its cell"}, "values": {"plasma_frequency_eV": 4.57, "rms_fermi_velocity_1e5_m_per_s": 6.39, "resistivity_times_mean_free_path_1e-16_ohm_m2": 16.1, "lowest_plasma_frequency_eV": 4.22, "highest_plasma_frequency_eV": 5.2, "resistivity_times_mean_free_path_along_best_axis_1e-16_ohm_m2": 12.1, "resistivity_times_mean_free_path_along_worst_axis_1e-16_ohm_m2": 19.3}, "ground_state": {"method": "r²SCAN", "program": "dft", "energy_above_hull_meV_per_atom": 33, "magnetic_order": "none"}, "notes_on_the_results": {"notes": ["The plasma frequency is 4.22 eV in the ab plane and 5.20 along c, with a root mean square of 4.57. On their own k-mesh, these sums have 0.31 states per eV and atom at the Fermi level.", "The resistivity times λ is 19.3 × 10⁻¹⁶ Ω m² in the ab plane and 12.1 along c, with a harmonic mean of 16.1."]}, "run_times": {"this_property": ["r²SCAN single point with band energies (10 atoms, 288 k-points, bands at 60 k-points): 15 s on 4 vCPUs (AMD EPYC).", "r²SCAN single point with band energies, 4 runs (10 atoms, 288 k-points): from 11 s (bands at 157 k-points) to 21 s (bands at 320 k-points) on 16 vCPUs (AMD EPYC), summing to 61 s.", "BoltzTraP2, band interpolation and Boltzmann transport, 3 runs (10 atoms, 7 bands): from 8 s (60 irreducible k-points) to 10 s (335 irreducible k-points) on 4 vCPUs (AMD EPYC), summing to 28 s.", "Together these used 19 vCPU-minutes."]}}